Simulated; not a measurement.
{"series": "Diffusion of Fe along grain boundaries of Mo (bcc)", "what_changes": "the boundary", "about": "These values are gathered from the members' own records, and the series may have further members that aren't given here. A pair of members is compared in the methods that have both. The methods disagree on it if two put it in opposite orders, each by more than any stated margin, and it's otherwise too close to tell if one is within that margin. Signs are counted likewise. A percentage is null where the mean size is within the margin. Agreement between methods doesn't show that they're right.", "quantities": [{"quantity": "activation energy in the easiest direction, in eV"}, {"quantity": "segregation energy of the lowest state, in eV (negative where it's bound)", "methods_and_checks": ["r²SCAN forms and saddles in the DFT code, from a learned potential's search, with the other methods as single points on those structures, scaled to their own lattices. They're at 0 K, with one defect in a small periodic cell. Each activation energy counts from the lowest state in its own cell, so a boundary that binds the mover can have a higher one than the crystal and still carry more. H, B, C, N and O were made to travel only as interstitials. This sort missed its lab check, of activation energies in metals. Differences between guests in one metal were off by 0.41 eV, or 148% of their measured size. Differences between metals' self-diffusion were off by 0.50 eV, or 54% of their measured size. Most guests' measurements are of the triple product, which includes segregation, and were compared with the route's top over the guest in the perfect crystal. The median of three of our higher-energy boundaries stood for a polycrystal. Each was taken in its easiest direction, though a real polycrystal needs the harder ones too."], "members": [{"member": "Σ3 (112)[1-10] symmetric tilt boundary", "r²SCAN": -0.13, "PBEsol": -0.21, "RPBE": -0.17}, {"member": "Σ5 (310)[001] symmetric tilt boundary", "note": "For Fe as an interstitial, or on a site beside an interstitial Mo atom, at the boundary: at its highest point in either direction the two sides have sheared by 0.4 Å, which one defect couldn't do to a wide boundary, so that barrier may depend on the cell's width.", "r²SCAN": -0.26, "PBEsol": -0.39, "RPBE": -0.31}, {"member": "Σ3 (111)[1-10] symmetric tilt boundary", "r²SCAN": -0.83, "PBEsol": -1.22, "RPBE": -0.94}, {"member": "Σ9 (114)[1-10] symmetric tilt boundary", "r²SCAN": -0.8, "PBEsol": -1.22, "RPBE": -0.92}, {"member": "Σ5 (210)[001] symmetric tilt boundary", "note": "For Fe as an interstitial, or on a site beside an interstitial Mo atom, at the boundary: its highest hop along [001] moves 6 atoms at once, by 8.1 Å in all, in a cell only 7.0 Å wide, so its barrier may depend on that width.", "r²SCAN": -0.61, "PBEsol": -1.23, "RPBE": -0.94}], "agreement": {"margin": 0.05, "PBEsol against r²SCAN": {"on_each_member's_sign": {"agree": 5, "disagree": 0}, "on_each_pair's_order": {"agree": 7, "disagree": 0, "too_close_to_tell": 3}, "mean_difference": -0.328, "mean_absolute_difference_as_percent_of_the_mean_size": 62.4, "mean_absolute_difference_in_changes_between_members_as_percent_of_their_mean_size": 70.6}, "RPBE against r²SCAN": {"on_each_member's_sign": {"agree": 5, "disagree": 0}, "on_each_pair's_order": {"agree": 7, "disagree": 0, "too_close_to_tell": 3}, "mean_difference": -0.13, "mean_absolute_difference_as_percent_of_the_mean_size": 24.7, "mean_absolute_difference_in_changes_between_members_as_percent_of_their_mean_size": 33.5}}}, {"quantity": "activation energy in the easiest direction less the perfect crystal's, in eV"}, {"quantity": "activation energy of that mover's dilute flux in the easiest direction less the perfect crystal's, in eV (with the segregation energy counted)"}]}